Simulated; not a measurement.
{"formula": "YPdPtSi2", "space_group": "P4/nmm", "property": "orbital make-up of the electronic states", "method": {"name": "r²SCAN, with Löwdin's projections of the states", "program": "our DFT code", "known_error": "In our tests on 61 crystals, our DFT code and VASP agreed within 0.05 eV on a centre and 1 point on a share nine times in ten, but another choice of orbitals often changes a share by 10 to 60% of itself, and typically moves a centre by 0.1 eV, or by 0.3 for an early metal's d and 0.7 for a metal's p."}, "notes": ["Our DFT code projects the states on free atoms' orbitals, made orthogonal by Löwdin's method, and our own script averages over energy, so counts and shares are approximate.", "A shell's centre is the mean energy of the middle 80% of its filled states, over all its element's atoms, and its marks are the means around their 10% and 90% points. Its count includes its share of the bonds, so a formally empty shell has one too.", "Energies are from the Fermi level, and states are counted down to −12 eV, or −17 for Y 4d and Si 3p. A shell may have gaps between its marks, so its centre is a mean and needn't be a level. Weight in a distant band can pull a mark far out, and the centre too.", "Densities of states are of both spins, and are converged to about 5%, except beside narrow peaks and in dips. Those at the Fermi level are averaged over about 0.1 eV, so beside a steep edge they take in its tail.", "The rest of the states lies in shells that aren't named, such as most elements' outer s, or in no orbital, as between the atoms. Most metals' empty p shells aren't projected on, so their neighbours' counts and shares take in part of that weight.", "The d shell of Y is wide enough to take in part of the neighbours' states, so its weight in the filled states and at the Fermi level can be too high.", "These states are calculated without spin–orbit coupling, which would split Pt 5d."], "values": {"filled_shells": {"Y 4d": {"electrons_per_atom": 2.1, "centre_eV": -2.77, "lower_mark_eV": -8.0, "upper_mark_eV": -0.4}, "Pd 4d": {"electrons_per_atom": 9.3, "centre_eV": -3.94, "lower_mark_eV": -5.6, "upper_mark_eV": -2.1}, "Pt 5d": {"electrons_per_atom": 8.9, "centre_eV": -4.89, "lower_mark_eV": -7.0, "upper_mark_eV": -2.7}, "Si 3p": {"electrons_per_atom": 2.9, "centre_eV": -3.99, "lower_mark_eV": -7.3, "upper_mark_eV": -0.7}}, "states_at_the_fermi_level_per_eV_per_atom": 0.42, "mean_states_per_eV_per_atom_in_ranges_from_the_fermi_level": {"−1.5 to 0 eV": 0.47, "−0.3 to 0 eV": 0.42, "0 to 0.3 eV": 0.39, "0 to 1.5 eV": 0.31}, "shares_at_the_fermi_level_percent": {"Si 3p": 34, "Y 4d": 31, "Pd 4d": 16, "Pt 5d": 8, "the rest": 11}, "states_at_the_fermi_level_per_eV_per_atom_of_its_element": {"Y 4d": 0.64, "Pd 4d": 0.34, "Pt 5d": 0.17, "Si 3p": 0.35}}, "structure": {"origin_choice": 2, "cell": {"a": 4.169, "c": 9.868}, "sites": [["Y", "2c", 0.25, 0.25, 0.2525], ["Pd", "2a", 0.75, 0.25, 0], ["Pt", "2c", 0.25, 0.25, 0.6239], ["Si", "2b", 0.75, 0.25, 0.5], ["Si", "2c", 0.25, 0.25, 0.8666]], "relaxed_in": "r²SCAN", "starting_structure": "a guess, made by putting other elements into another crystal's structure, and relaxing or resizing it with learned potentials"}, "ground_state": {"method": "r²SCAN", "program": "our DFT code", "energy_above_hull_meV_per_atom": 0, "magnetic_order": "none"}, "notes_on_the_results": {"notes": ["Within 1.5 eV of the Fermi level the density of states, per eV and atom and averaged over about 0.1 eV, is highest (0.53) at −0.55 eV. Within 1.5 eV of the Fermi level it is lowest (0.24) at +1.45 eV."]}, "run_times": {"this_property": ["Our DFT code, r²SCAN single point with density of states (10 atoms, 324 k-points, 1,792-point k-mesh for the density of states): 12 s on 16 vCPUs (AMD EPYC)."]}}